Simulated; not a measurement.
{"formula": "HfPd4Pt3", "space_group": "Immm", "property": "orbital make-up of the electronic states", "method": {"name": "r²SCAN, with Löwdin's projections of the states", "program": "our DFT code", "known_error": "In our tests on 61 crystals, our DFT code and VASP agreed within 0.05 eV on a centre and 1 point on a share nine times in ten, but another choice of orbitals often changes a share by 10 to 60% of itself, and typically moves a centre by 0.1 eV, or by 0.3 for an early metal's d and 0.7 for a metal's p."}, "notes": ["Our DFT code projects the states on free atoms' orbitals, made orthogonal by Löwdin's method, and our own script averages over energy, so counts and shares are approximate.", "A shell's centre is the mean energy of the middle 80% of its filled states, over all its element's atoms, and its marks are the means around their 10% and 90% points. Its count includes its share of the bonds, so a formally empty shell has one too.", "Energies are from the Fermi level, and states are counted down to −12 eV, or −17 for Hf 5d. A shell may have gaps between its marks, so its centre is a mean and needn't be a level. Weight in a distant band can pull a mark far out, and the centre too.", "Densities of states are of both spins, and are converged to about 5%, except beside narrow peaks and in dips. Those at the Fermi level are averaged over about 0.1 eV, so beside a steep edge they take in its tail.", "The rest of the states lies in shells that aren't named, such as most elements' outer s, or in no orbital, as between the atoms. Most metals' empty p shells aren't projected on, so their neighbours' counts and shares take in part of that weight.", "These states are calculated without spin–orbit coupling, which would split Hf 5d and Pt 5d."], "values": {"filled_shells": {"Hf 5d": {"electrons_per_atom": 2.8, "centre_eV": -3.69, "lower_mark_eV": -6.0, "upper_mark_eV": -1.2}, "Pd 4d": {"electrons_per_atom": 9.3, "centre_eV": -2.66, "lower_mark_eV": -4.9, "upper_mark_eV": -0.7}, "Pt 5d": {"electrons_per_atom": 8.9, "centre_eV": -3.37, "lower_mark_eV": -5.5, "upper_mark_eV": -0.9}}, "states_at_the_fermi_level_per_eV_per_atom": 0.68, "mean_states_per_eV_per_atom_in_ranges_from_the_fermi_level": {"−1.5 to 0 eV": 1.28, "−0.3 to 0 eV": 1.07, "0 to 0.3 eV": 0.56, "0 to 1.5 eV": 0.41}, "shares_at_the_fermi_level_percent": {"Pd 4d": 54, "Pt 5d": 34, "Hf 5d": 3, "the rest": 9}, "states_at_the_fermi_level_per_eV_per_atom_of_its_element": {"Hf 5d": 0.14, "Pd 4d": 0.73, "Pt 5d": 0.61}}, "structure": {"cell": {"a": 3.938, "b": 4.015, "c": 15.731}, "sites": [["Hf", "2a", 0, 0, 0], ["Pd", "4i", 0, 0, 0.2528], ["Pd", "4j", 0.5, 0, 0.125], ["Pt", "2c", 0.5, 0.5, 0], ["Pt", "4j", 0.5, 0, 0.3767]], "relaxed_in": "r²SCAN", "starting_structure": "a guess, made by putting other elements into another crystal's structure, and relaxing or resizing it with learned potentials"}, "ground_state": {"method": "r²SCAN", "program": "our DFT code", "energy_above_hull_meV_per_atom": 0, "magnetic_order": "none"}, "notes_on_the_results": {"notes": ["Within 1.5 eV of the Fermi level the density of states, per eV and atom and averaged over about 0.1 eV, is highest (1.53) at −1.40 eV. Within 1.5 eV of the Fermi level it is lowest (0.22) at +0.45 eV."]}, "run_times": {"this_property": ["Our DFT code, r²SCAN single point with density of states (8 atoms, 9×9×9 k-mesh, 17×17×17 k-mesh for the density of states): 53 s on 16 vCPUs (AMD EPYC)."]}}